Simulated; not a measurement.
{"subject": "a clean grain boundary", "material": "CoSi (B20)", "boundary": "Σ5 (210) twin boundary", "method": "Plane-wave PAW DFT in our DFT code, at 0 K, without vibrations or spin–orbit coupling, with r²SCAN from a ferromagnetic start, as it made the boundary magnetic. The cell is a periodic bicrystal of 112 atoms, with two equivalent boundaries about 14 Å apart. r²SCAN relaxed its atoms (to 0.01 eV/Å, from a shaken start in place of the program's test for saddles) and its third vector, with the other two held at r²SCAN's bulk lattice. The boundary's energy is the bicrystal's excess over the perfect crystal, on the same k-points in the plane. The work of separation is the energy to part one boundary into two faces in the same repeat, so it has no plastic work and no larger reconstruction. The faces are as the cut leaves them, and may keep part of the boundary. r²SCAN relaxed the faces on a coarser mesh, and their energy is on the bicrystal's. The values in PBEsol and RPBE are single points on r²SCAN's structures, scaled evenly to each method's own bulk volume. The bicrystal's mesh has 80 k-points, a Gaussian smearing of 0.15 eV is extrapolated to none, and the smooth cutoff's middle is 510 eV in r²SCAN, 450 eV in PBEsol and 450 eV in RPBE. The search for lower electronic states was on for these energies.", "search": "Potentials only proposed the structures. 1,304 trials, many with annealing, varied the grains' slide and the boundary's number of atoms, in repeats of up to 2 coincidence cells, at the crystal's own composition. Most ran on the learned potential NEP89, and the learned potential PET-MAD ranked the best. The first two searches, which were independent, ended on the same energy. r²SCAN relaxed 4 candidates, and this is the lowest that ended soundly, or the simplest within 0.003 J/m² plus 0.7% of it. The cut is the weakest that the potential found among 93 flat and wavy ones.", "lab_check": "Our energies of conducting compounds' boundaries have no lab check, as we found no usable measurement.", "our_tests": "These are of samples from all our crystals. Of 62 boundaries searched again, about three times as long and from other seeds, 4 fell by 3 to 5% in energy and no other by over 1%. In 30, grains 1.7 times as thick changed the energy by 1.3% on average (at most 6.5%), and the excess volume by 0.03 Å (10% of its mean). Relaxing 13 again, with no symmetry and the program's own tolerances and test for saddles, left 12 within 0.5%, while one grain of the other transformed. On six, VASP's r²SCAN was within 3% of our DFT code's in the work of separation, and in the energy within 4%, or 0.003 J/m² for a twin of 0.02.", "doubts": ["Its work of separation is an upper bound, as a larger repeat or a further search may find a weaker cut.", "In r²SCAN and RPBE the bicrystal is spin-polarised.", "Some of these results are doubtful; see the notes after them."], "geometry": {"relation": "The upper grain is the lower one turned by 180° about the boundary's normal.", "disorientation_deg": 53.1, "lower_grain's_directions": {"x": "[001]", "y": "[1-20]"}, "r²SCAN_lattice_constants_A": [4.382, 4.382, 4.382], "in_series": ["twins by 180° on planes through [001], at 53.1° (twice the plane's angle to (100))"]}, "boundary_energy_J_m2": {"r²SCAN": 1.029, "PBEsol": 1.042, "RPBE": 0.907}, "work_of_separation_J_m2": {"r²SCAN": 3.14, "PBEsol": 3.78, "RPBE": 2.78}, "agreement": "The methods agree on the sign of the boundary's energy, and span 13% of r²SCAN's value. The methods agree on the sign of the work of separation, and span 32% of r²SCAN's value.", "r²SCAN_form": {"about": "A bond joins unlike atoms within 2.99 Å, so any between like atoms go uncounted. An atom is disturbed if its nearest shells, of twelve or more atoms, lie, as a root mean square, over a tenth of the shortest bond from their places in either grain. A hole's radius is the distance from its middle to the nearest nucleus. Counts are for one boundary.", "excess_volume_A3_per_A2": 0.17, "repeat_in_coincidence_cells": 1, "repeat's_area_A2": 42.9, "the_boundary's_plane_is": "no mirror or glide plane", "disturbed_atoms_per_nm2": 37.3, "net_bonds_missing_per_nm2": 4.7, "bonds_cut_in_separation_per_nm2": 27.9, "shortest_distances_A": {"bicrystal": {"Co–Co": 2.48, "Co–Si": 2.22, "Si–Si": 2.45}, "bulk": {"Co–Co": 2.7, "Co–Si": 2.29, "Si–Si": 2.71}}, "roomiest_hole's_radius_A": {"bicrystal": 1.87, "bulk": 1.79}}, "r²SCAN_sites": {"about": "The 12 most disturbed of the boundary's unlike sites, and then the bulk's.", "columns": ["element", "height_over_the_boundary_A", "in_each_repeat", "bonds", "shortest_bond_A", "mean_bond_A", "voronoi_volume_A3", "bader_charge_e", "moment_muB"], "rows": [["Co", 0.35, 1, 7, 2.22, 2.35, 10.6, -0.58, 0.24], ["Si", 0.39, 1, 7, 2.29, 2.35, 10.6, 0.4, -0.02], ["Co", 0.42, 1, 7, 2.3, 2.42, 11.5, -0.32, -0.13], ["Si", 0.43, 1, 7, 2.37, 2.44, 11.6, 0.51, -0.02], ["Si", 0.61, 1, 6, 2.29, 2.41, 11.6, 0.45, -0.01], ["Co", 0.8, 1, 6, 2.26, 2.41, 11.3, -0.29, 0.8], ["Si", 1.02, 1, 7, 2.22, 2.32, 10.6, 0.5, 0.0], ["Co", 1.06, 1, 7, 2.26, 2.32, 10.4, -0.79, 0.24], ["Si", -1.53, 1, 6, 2.22, 2.3, 10.6, 0.55, -0.01], ["Si", -1.2, 1, 6, 2.26, 2.31, 11.0, 0.6, -0.01], ["Co", -1.45, 1, 6, 2.27, 2.31, 10.7, -0.63, 0.02], ["Co", -1.19, 1, 6, 2.22, 2.3, 10.8, -0.56, 0.1], ["Co", "bulk", null, 7, 2.29, 2.35, 10.5, -0.53, 0.0], ["Si", "bulk", null, 7, 2.29, 2.35, 10.6, 0.53, 0.0]]}, "r²SCAN_other_forms": [{"repeat_in_coincidence_cells": 1, "boundary_energy_J_m2": 1.048, "excess_volume_A3_per_A2": 0.21}, {"repeat_in_coincidence_cells": 2, "boundary_energy_J_m2": 1.14, "excess_volume_A3_per_A2": 0.33}], "r²SCAN_structure": {"about": "The relaxed bicrystal, in Cartesian Å. One boundary lies at z = 13.89, and the other at about 0.", "cell": [[4.382, 0.0, 0.0], [0.0, 9.799, 0.0], [0.0, 0.0, 27.772]], "atoms": ["Co 0.56 7.43 0.35", "Si 3.97 2.54 0.39", "Co 3.92 0.19 0.42", "Si 0.47 5.03 0.43", "Si 2.72 6.54 0.61", "Co 1.71 1.77 0.80", "Si 1.78 9.27 1.02", "Co 2.63 4.28 1.06", "Si 3.98 8.36 2.25", "Co 0.46 3.55 2.33", "Co 3.96 6.05 2.47", "Si 0.41 1.14 2.55", "Co 1.75 7.61 2.71", "Si 2.59 2.72 2.72", "Co 2.67 0.34 2.90", "Si 1.78 5.32 2.94", "Co 0.47 9.41 4.27", "Si 3.97 4.45 4.28", "Co 3.94 2.14 4.46", "Si 0.42 7.03 4.51", "Si 2.61 8.61 4.63", "Co 1.73 3.69 4.72", "Co 2.66 6.23 4.85", "Si 1.78 1.39 4.89", "Si 3.98 0.52 6.23", "Co 0.47 5.50 6.25", "Co 3.93 8.02 6.40", "Si 0.42 3.10 6.48", "Si 2.61 4.70 6.60", "Co 1.74 9.57 6.65", "Co 2.66 2.30 6.83", "Si 1.79 7.27 6.84", "Si 3.98 6.41 8.19", "Co 0.47 1.56 8.21", "Co 3.94 4.10 8.38", "Si 0.41 8.98 8.44", "Si 2.62 0.77 8.55", "Co 1.74 5.65 8.63", "Co 2.65 8.19 8.78", "Si 1.79 3.35 8.79", "Si 3.99 2.49 10.13", "Co 0.45 7.46 10.17", "Co 3.93 0.19 10.35", "Si 0.42 5.06 10.41", "Si 2.61 6.67 10.51", "Co 1.73 1.72 10.56", "Co 2.66 4.26 10.75", "Si 1.78 9.23 10.76", "Si 3.93 8.36 12.18", "Co 0.52 3.53 12.19", "Co 3.94 6.06 12.30", "Si 2.68 2.67 12.35", "Si 0.47 1.15 12.44", "Co 1.71 7.62 12.44", "Si 1.79 5.37 12.69", "Co 2.70 0.34 12.70", "Co 3.82 2.37 14.24", "Si 0.41 7.26 14.28", "Co 0.46 9.60 14.30", "Si 3.92 4.77 14.31", "Si 1.66 3.26 14.50", "Co 2.67 8.03 14.69", "Si 2.61 0.53 14.91", "Co 1.76 5.52 14.95", "Si 0.41 1.43 16.13", "Co 3.93 6.25 16.22", "Co 0.43 3.75 16.36", "Si 3.97 8.66 16.43", "Co 2.64 2.19 16.60", "Si 1.79 7.08 16.61", "Co 1.71 9.45 16.78", "Si 2.60 4.48 16.83", "Co 3.92 0.39 18.16", "Si 0.41 5.35 18.16", "Co 0.45 7.66 18.35", "Si 3.96 2.77 18.39", "Si 1.77 1.19 18.51", "Co 2.65 6.10 18.60", "Co 1.72 3.57 18.74", "Si 2.60 8.41 18.78", "Si 0.40 9.27 20.11", "Co 3.92 4.30 20.13", "Co 0.45 1.78 20.29", "Si 3.97 6.70 20.37", "Si 1.77 5.10 20.49", "Co 2.64 0.23 20.54", "Co 1.72 7.49 20.71", "Si 2.59 2.53 20.73", "Si 0.40 3.39 22.08", "Co 3.91 8.24 22.09", "Co 0.45 5.70 22.27", "Si 3.97 0.82 22.32", "Si 1.77 9.03 22.44", "Co 2.64 4.15 22.51", "Co 1.73 1.61 22.66", "Si 2.59 6.45 22.68", "Si 0.39 7.31 24.02", "Co 3.94 2.34 24.06", "Co 0.45 9.61 24.23", "Si 3.96 4.74 24.29", "Si 1.77 3.13 24.40", "Co 2.65 8.08 24.44", "Co 1.72 5.54 24.64", "Si 2.60 0.57 24.65", "Si 0.45 1.43 26.07", "Co 3.87 6.27 26.07", "Co 0.44 3.74 26.18", "Si 1.70 7.13 26.24", "Si 3.91 8.65 26.32", "Co 2.67 2.18 26.32", "Si 2.60 4.43 26.57", "Co 1.69 9.46 26.58"]}, "notes_on_the_results": {"doubts": ["r²SCAN gives this crystal's boundaries and faces moments that are weaker or absent in our other methods, and which may be its error. ", "In r²SCAN, PBEsol and RPBE the cleaved cell is spin-polarised."]}, "run_times": ["search for the boundary's low forms, on the learned potential NEP89 (in LAMMPS) and the learned potential PET-MAD, 2 runs: 792 to 1,288 s each on 16 vCPUs (AMD EPYC).", "r²SCAN relaxation of the bulk, in our DFT code (8 atoms): 51 s on 16 vCPUs (AMD EPYC).", "r²SCAN relaxation of one form of the boundary, with single points of it and of the perfect crystal, in our DFT code, 3 runs (96 to 112 atoms): 224 to 326 s each on 16 vCPUs (AMD EPYC).", "r²SCAN relaxation of one form of the boundary, with single points of it and of the perfect crystal, in our DFT code, 5 runs (96 to 188 atoms): 448 to 1,578 s each on 32 vCPUs (AMD EPYC).", "choice of the supercell (224 atoms): 2 s on 16 vCPUs (Intel Xeon).", "r²SCAN relaxation of the boundary's supercell, in our DFT code, 2 runs (224 atoms): 56 to 88 s each on 32 vCPUs (AMD EPYC).", "search for the weakest cut, on the learned potential PET-MAD, 2 runs (112 atoms): 142 to 164 s each on 16 vCPUs (AMD EPYC).", "r²SCAN relaxation and single point of the cleaved cell, in our DFT code, 2 runs (112 atoms): 2,367 to 5,771 s each on 32 vCPUs (AMD EPYC).", "r²SCAN single points of the bicrystal and the perfect crystal, in our DFT code, 4 runs (96 to 188 atoms): 976 to 3,877 s each on 32 vCPUs (AMD EPYC).", "PBEsol relaxation of the bulk, in our DFT code (8 atoms): 31 s on 16 vCPUs (AMD EPYC).", "PBEsol single points of the bicrystal and the perfect crystal, in our DFT code (112 atoms): 425 s on 16 vCPUs (AMD EPYC).", "PBEsol single point of the cleaved cell, in our DFT code (112 atoms): 854 s on 32 vCPUs (AMD EPYC).", "RPBE relaxation of the bulk, in our DFT code (8 atoms): 30 s on 16 vCPUs (AMD EPYC).", "RPBE single points of the bicrystal and the perfect crystal, in our DFT code (112 atoms): 862 s on 16 vCPUs (AMD EPYC).", "RPBE single point of the cleaved cell, in our DFT code (112 atoms): 974 s on 32 vCPUs (AMD EPYC)."]}